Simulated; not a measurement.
{"title": "I dissolved in Ti₅Si₃, between its sites and at its vacancies", "series": ["I in silicides, at vacancies", "I in silicides, between the sites", "Light impurities in Ti₅Si₃, at Si vacancies", "Light impurities in Ti₅Si₃, at Ti vacancies", "Light impurities in Ti₅Si₃, between the sites"], "method": "Plane-wave PAW DFT in VASP 6.6.1, in a neutral periodic cell of the ideal crystal, of fixed size, with no spin–orbit coupling. The supercells have no spin, though PBEsol tested the guest's main structures for a moment. The learned potentials PET-OMat-S 1.0 and PET-MAD-S 1.6 proposed structures and shaped the optimiser's steps, and give none of the values. r²SCAN relaxed them with quicker settings: a coarse 2×2×2 k-mesh, a smearing of 0.2 eV, a cutoff of 400 eV, and softer PAW datasets, some with fewer semicore shells. Those also gave the guest's force constants, by central differences with the host held still. Its final energies are single points at 500 eV, with the recommended or harder datasets, on a 5×5×4 mesh in the coarse mesh's density (Harris's energy), extrapolated from a smearing of 0.1 eV to none. For those each structure was given any symmetry that it had within 0.1 Å, and stretched to those datasets' lattice, which was relaxed at 800 eV. r²SCAN+rVV10, PBEsol and RPBE gave single points at those structures on the coarse mesh, stretched to each one's own lattice (for r²SCAN+rVV10 only to first order, by the pressure), and take r²SCAN's correction for the mesh and its force constants. Each relaxed its own gases and elements.", "search": "Each potential relaxed the guest from starts all over the crystal and within 2.8 Å of each vacancy, and shook the lowest forms. Forms with a neighbour of another element in the vacancy, and the guest at that neighbour's site, were also sought. r²SCAN screened the unlike low ones by single points, and relaxed the likeliest. A lower form can be missed, and the guest meets no other defect or guest. Twenty random cases were searched again, harder and from another seed but with the same potentials. They gave no lower interstitial, and one trap that was 0.04 eV lower. ", "definitions": "A solution energy is that of putting one guest atom in the crystal, in the lowest form found, and is positive where that costs energy. It's static unless it has the zero-point energies, of the guest and the gas alone. At a vacancy the guest may take the empty site or lie beside it, and the removed atom joins its own pure element (diamond-cubic Si; hexagonal close-packed Ti), so those energies are lower in a crystal that is poor in that element, and the sites are not for one equilibrium. A binding energy is that gained when an interstitial guest meets a vacancy that is already there. A solubility is the guests per host atom in equilibrium with 1 bar of each named gas, for an ideal gas and guests that don't meet. Above about −2 it only says how far the guest's activity must fall for the solution to be dilute, and any compound that the guest forms with the host would cap it. Values at a temperature count the guest's own harmonic vibrations and its equivalent places, but not the host's vibrations, expansion, melting or changes of phase, which can be worth a decade or two. A relaxation volume is the defect's swelling of the crystal at a fixed shape: the rise in the cell's pressure times its volume, over the bulk modulus for an even scaling of the perfect crystal. A free crystal's can differ much where the crystal is anisotropic or its atoms shift under pressure, and a small one even in sign. The strain energy is roughly what the even swelling would release, and hasn't been taken off.", "known_errors": "We found no sound measurement for this sort of guest and host, so these values are unchecked. In tests, a still finer mesh moved solution and binding energies by up to 0.07 eV (6%) in eight cases, harder datasets at 600 eV by up to 0.04 eV (1%) in six, and a self-consistent density moved five solution energies by up to 0.03 eV (1%). Seventeen metals' vacancies were within 3% of a second program's. The fine mesh's own correction can be 0.6 eV (20 to 60%), so the other methods, which borrow it, aren't wholly independent. The cell's size wasn't tested. Relaxation volumes come from the coarse mesh, and were up to 12% off for five interstitials, and probably about 20% for copper's vacancy, though one doubtful test gave 50%.", "host": {"name": "Ti₅Si₃", "structure": "Mn₅Si₃ type", "space_group": "P6_3/mcm (193)", "r²SCAN lattice constants, Å": [7.452, 7.452, 5.116], "r²SCAN bulk modulus, under a uniform stretch with no relaxation, GPa": 154, "supercell": "144 sites, about 13 Å or more from their images", "formation energy, eV per atom": {"r²SCAN": -0.81, "r²SCAN+rVV10": -0.82, "PBEsol": -0.83, "RPBE": -0.75}, "r²SCAN mean Bader charges, e": {"Ti": 1.12, "Si": -1.87}}, "forms": {"as an interstitial": {"solution energy, eV": {"from I₂ gas": {"static": {"r²SCAN": 2.19, "r²SCAN+rVV10": 1.93, "PBEsol": 1.53, "RPBE": 2.44}, "with zero-point energies": {"r²SCAN": 2.22, "r²SCAN+rVV10": 1.96, "PBEsol": 1.56, "RPBE": 2.47}}, "from HI, leaving H₂": {"static": {"r²SCAN": 2.27, "r²SCAN+rVV10": 2.0, "PBEsol": 1.62, "RPBE": 2.48}, "with zero-point energies": {"r²SCAN": 2.3, "r²SCAN+rVV10": 2.03, "PBEsol": 1.64, "RPBE": 2.51}}}, "agreement": "r²SCAN, r²SCAN+rVV10, PBEsol and RPBE put the static solution energy from I₂ gas from 1.53 to 2.44 eV, a spread of 42% of r²SCAN's value.", "log₁₀ of the solubility in this form": {"under I₂": {"100 °C": {"r²SCAN": -36.3, "r²SCAN+rVV10": -32.7, "PBEsol": -27.3, "RPBE": -39.6}, "400 °C": {"r²SCAN": -22.8, "r²SCAN+rVV10": -20.9, "PBEsol": -17.9, "RPBE": -24.7}, "800 °C": {"r²SCAN": -16.6, "r²SCAN+rVV10": -15.3, "PBEsol": -13.4, "RPBE": -17.7}}, "under HI and H₂": {"100 °C": {"r²SCAN": -38.0, "r²SCAN+rVV10": -34.3, "PBEsol": -29.1, "RPBE": -40.8}, "400 °C": {"r²SCAN": -24.0, "r²SCAN+rVV10": -21.9, "PBEsol": -19.1, "RPBE": -25.6}, "800 °C": {"r²SCAN": -17.4, "r²SCAN+rVV10": -16.1, "PBEsol": -14.4, "RPBE": -18.4}}}, "r²SCAN's lowest form": {"form": "The guest lies 2.26 Å from the nearest site, which is one of Ti.", "guest's nearest atoms' distances, Å": {"Ti": [2.54, 2.54, 2.54, 2.54, 2.54, 2.54], "Si": [3.27, 3.27, 3.27, 3.27, 3.27, 3.27]}, "guest's Bader charge, e": -0.98, "guest's Bader volume, Å³": 23.6, "quanta of the guest's vibrations, meV": [24, 25, 25], "relaxation volume, Å³": 23.9, "strain energy of the fixed cell, eV": 0.12, "atoms around the guest (x y z from it, Å)": "Ti 1.04 1.80 -1.47; Ti -2.08 0.00 -1.47; Ti 1.04 -1.80 -1.47; Ti -1.04 1.80 1.47; Ti 2.08 0.00 1.47; Ti -1.04 -1.80 1.47; Si -1.49 2.58 -1.34; Si 2.98 0.00 -1.34; Si -1.49 -2.58 -1.34; Si 1.49 2.58 1.34; Si -2.98 0.00 1.34; Si 1.49 -2.58 1.34"}}, "at the Si vacancy": {"lone vacancy's formation energy, eV": {"r²SCAN": 4.09, "r²SCAN+rVV10": 4.19, "PBEsol": 4.18, "RPBE": 3.74}, "solution energy, with the making of the vacancy, eV": {"from I₂ gas": {"static": {"r²SCAN": 2.67, "r²SCAN+rVV10": 2.44, "PBEsol": 2.24, "RPBE": 3.02}, "with zero-point energies": {"r²SCAN": 2.69, "r²SCAN+rVV10": 2.46, "PBEsol": 2.27, "RPBE": 3.05}}, "from HI, leaving H₂": {"static": {"r²SCAN": 2.75, "r²SCAN+rVV10": 2.5, "PBEsol": 2.33, "RPBE": 3.06}, "with zero-point energies": {"r²SCAN": 2.77, "r²SCAN+rVV10": 2.53, "PBEsol": 2.35, "RPBE": 3.09}}}, "binding energy, eV": {"static": {"r²SCAN": 3.61, "r²SCAN+rVV10": 3.69, "PBEsol": 3.47, "RPBE": 3.16}, "with zero-point energies": {"r²SCAN": 3.62, "r²SCAN+rVV10": 3.69, "PBEsol": 3.47, "RPBE": 3.17}}, "agreement": "r²SCAN, r²SCAN+rVV10, PBEsol and RPBE put the static binding energy from 3.16 to 3.69 eV, a spread of 15% of r²SCAN's value.", "log₁₀ of the vacancies per host atom that would trap half of the guests": {"100 °C": {"r²SCAN": -49.9, "r²SCAN+rVV10": -50.9, "PBEsol": -47.9, "RPBE": -43.8}, "400 °C": {"r²SCAN": -28.2, "r²SCAN+rVV10": -28.7, "PBEsol": -27.1, "RPBE": -24.8}, "800 °C": {"r²SCAN": -18.1, "r²SCAN+rVV10": -18.4, "PBEsol": -17.4, "RPBE": -16.0}}, "in r²SCAN": {"form": "The guest is on a site of Si, 0.05 Å from its centre.", "guest's nearest atoms' distances, Å": {"Ti": [2.66, 2.66, 2.71, 2.71, 2.71, 2.71, 2.84, 2.85, 2.85], "Si": [3.12, 3.12]}, "guest's Bader charge, e": -1.3, "guest's Bader volume, Å³": 25.3, "quanta of the guest's vibrations, meV": [18, 21, 25], "relaxation volume, Å³": 8.5, "strain energy of the fixed cell, eV": 0.02, "atoms around the guest (x y z from it, Å)": "Ti 2.50 -0.89 0.00; Ti -0.48 -2.61 0.00; Ti 1.47 1.86 1.30; Ti -2.35 -0.34 1.30; Ti 1.47 1.86 -1.30; Ti -2.35 -0.34 -1.30; Ti -1.42 2.46 0.00; Ti 0.51 -0.88 -2.67; Ti 0.51 -0.88 2.67; Si -0.84 1.46 -2.63; Si -0.84 1.46 2.63"}}, "at the Ti vacancy": {"site": "Ti has 2 kinds of site, and its lowest vacancy found is on the Wyckoff site 4d alone, and on the site 6g with the guest, so the binding energy includes that move.", "lone vacancy's formation energy, eV": {"r²SCAN": 2.88, "r²SCAN+rVV10": 2.95, "PBEsol": 2.99, "RPBE": 2.66}, "solution energy, with the making of the vacancy, eV": {"from I₂ gas": {"static": {"r²SCAN": 3.99, "r²SCAN+rVV10": 3.79, "PBEsol": 3.44, "RPBE": 4.02}, "with zero-point energies": {"r²SCAN": 4.01, "r²SCAN+rVV10": 3.81, "PBEsol": 3.46, "RPBE": 4.04}}, "from HI, leaving H₂": {"static": {"r²SCAN": 4.06, "r²SCAN+rVV10": 3.86, "PBEsol": 3.53, "RPBE": 4.06}, "with zero-point energies": {"r²SCAN": 4.08, "r²SCAN+rVV10": 3.88, "PBEsol": 3.54, "RPBE": 4.08}}}, "binding energy, eV": {"static": {"r²SCAN": 1.09, "r²SCAN+rVV10": 1.09, "PBEsol": 1.08, "RPBE": 1.08}, "with zero-point energies": {"r²SCAN": 1.1, "r²SCAN+rVV10": 1.1, "PBEsol": 1.09, "RPBE": 1.09}}, "agreement": "r²SCAN, r²SCAN+rVV10, PBEsol and RPBE put the static binding energy from 1.08 to 1.09 eV, a spread of 1% of r²SCAN's value.", "log₁₀ of the vacancies per host atom that would trap half of the guests": {"100 °C": {"r²SCAN": -16.5, "r²SCAN+rVV10": -16.6, "PBEsol": -16.4, "RPBE": -16.4}, "400 °C": {"r²SCAN": -10.0, "r²SCAN+rVV10": -10.0, "PBEsol": -9.9, "RPBE": -9.9}, "800 °C": {"r²SCAN": -6.9, "r²SCAN+rVV10": -6.9, "PBEsol": -6.9, "RPBE": -6.9}}, "in r²SCAN": {"form": "The guest lies 1.57 Å from the nearest site, which is one of Ti. Site with no atom of its own within 0.7 Å: Ti (1.6 Å from the guest).", "guest's nearest atoms' distances, Å": {"Ti": [2.59, 2.59, 2.62, 2.62, 2.91], "Si": [2.98, 2.98, 3.15]}, "guest's Bader charge, e": -0.83, "guest's Bader volume, Å³": 26.4, "quanta of the guest's vibrations, meV": [12, 22, 24], "relaxation volume, Å³": 16.8, "strain energy of the fixed cell, eV": 0.06, "atoms around the guest (x y z from it, Å)": "Ti -2.34 0.49 1.00; Ti 0.75 2.28 1.00; Ti -1.28 -1.26 -1.90; Ti 1.73 0.48 -1.90; Ti -1.19 2.06 -1.67; Si -1.80 -2.18 0.94; Si 2.79 0.47 0.94; Si 1.24 -2.15 -1.94"}}}, "run_times": ["a perfect crystal, relaxed in r²SCAN in VASP, 4 runs (2 to 16 atoms): 74 to 978 s each on 32 vCPUs (AMD EPYC, Intel Xeon).", "a perfect crystal, relaxed in PBEsol in VASP, 3 runs (2 to 16 atoms): 35 to 605 s each on 32 vCPUs (AMD EPYC).", "a perfect crystal, relaxed in RPBE in VASP, 3 runs (2 to 16 atoms): 33 to 702 s each on 32 vCPUs (AMD EPYC, Intel Xeon).", "a perfect crystal, relaxed in r²SCAN+rVV10 in VASP, 3 runs (2 to 16 atoms): 77 to 1,237 s each on 32 vCPUs (AMD EPYC).", "a reference gas, relaxed in r²SCAN in VASP, with its vibrations, 3 runs (2 atoms): 191 to 381 s each on 16 vCPUs (AMD EPYC, Intel Xeon).", "a reference gas, relaxed in PBEsol in VASP, with its vibrations, 3 runs (2 atoms): 65 to 195 s each on 16 vCPUs (AMD EPYC).", "a reference gas, relaxed in RPBE in VASP, with its vibrations, 3 runs (2 atoms): 65 to 102 s each on 16 vCPUs (AMD EPYC).", "a reference gas, relaxed in r²SCAN+rVV10 in VASP, with its vibrations, 3 runs (2 atoms): 435 to 550 s each on 16 vCPUs (AMD EPYC, Intel Xeon).", "single points in r²SCAN and r²SCAN+rVV10 in VASP, with Bader charges by critic2, and r²SCAN's levels on the fine mesh, 8 runs (143 to 145 atoms): 5,088 to 13,504 s each on 32 vCPUs (AMD EPYC, Intel Xeon).", "a PBEsol single point in VASP, on the coarse mesh, 8 runs (143 to 145 atoms): 1,165 to 2,103 s each on 16 vCPUs (AMD EPYC, Intel Xeon).", "a RPBE single point in VASP, on the coarse mesh, 8 runs (143 to 145 atoms): 1,519 to 2,696 s each on 16 vCPUs (AMD EPYC, Intel Xeon).", "a search for forms and paths with the learned potential PET-OMat-S 1.0, which only proposes structures (145 atoms): 1,129 s on 8 vCPUs (Intel Xeon).", "a search for forms and paths with the learned potential PET-MAD-S 1.6, which only proposes structures (145 atoms): 3,235 s on 8 vCPUs (AMD EPYC).", "the choice of the next runs, with any further paths from the learned potential PET-OMat-S 1.0, 5 runs: 2 to 483 s each on 4 vCPUs (AMD EPYC).", "a r²SCAN single point in VASP, to screen a proposed structure, 39 runs (143 to 145 atoms): 1,249 to 7,881 s each on 16 vCPUs (AMD EPYC, Intel Xeon).", "a r²SCAN relaxation in VASP, with the guest's force constants, 6 runs (144 to 145 atoms): 3,550 to 10,049 s each on 32 vCPUs (AMD EPYC).", "a r²SCAN search for a saddle in VASP, with the guest's force constants and a descent to its ends, 3 runs (145 atoms): 6,101 to 40,433 s each on 32 vCPUs (AMD EPYC, Intel Xeon).", "PBEsol single points in VASP, with and without spin, 4 runs (144 to 145 atoms): 3,452 to 4,074 s each on 16 vCPUs (AMD EPYC).", "a search for single sites' forms with the learned potential PET-MAD-S 1.6, which only proposes structures, 2 runs (143 atoms): 590 to 651 s each on 4 vCPUs (AMD EPYC).", "a search for single sites' forms with the learned potential PET-OMat-S 1.0, which only proposes structures, 2 runs (143 atoms): 392 to 451 s each on 4 vCPUs (AMD EPYC).", "a r²SCAN relaxation in VASP, 2 runs (143 atoms): 2,136 to 2,304 s each on 32 vCPUs (AMD EPYC).", "a search for the guest's forms at a vacancy with the learned potential PET-OMat-S 1.0, which only proposes structures, 4 runs (144 atoms): 105 to 297 s each on 8 vCPUs (AMD EPYC, Intel Xeon).", "a search for the guest's forms at a vacancy with the learned potential PET-MAD-S 1.6, which only proposes structures, 2 runs (144 atoms): 299 to 430 s each on 8 vCPUs (Intel Xeon)."]}